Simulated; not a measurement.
{"material": "Pnma YF₃(111) on F-43m CdTe(110)", "family": "junctions of semiconductors and insulators", "design": {"substrate": "CdTe", "film": "YF3", "fit": 1}, "method": "One abrupt interface between two stoichiometric slabs in vacuum, at 0 K, with the film strained to the substrate. Indices are on the axes of each space group's standard setting. Each crystal was relaxed beforehand in r²SCAN+rVV10 in VASP. The learned potential PET-MAD ranked its faces and endings, and with D3 chose the arrangement, and but for magnetic metals and some other magnets set the film's thinning and inner displacements and each slab's far face, which DFT holds as they are. r²SCAN+rVV10 in our DFT code (PAW, 480 eV, dipole correction) relaxed up to 6 Å on each side of the interface, and the same atoms of each slab alone, for up to three pairs of endings. The values are those of the pair with the highest work of separation less the cost of its two cuts, which is the potential's less what the bare slabs gain in DFT. Band edges are those of the unstrained bulk crystals in HSE06, plus any spin–orbit shift from r²SCAN in VASP, lined up by the atoms' potentials in each slab's middle, and followed to the interface along any field there.", "check_against_measurements": {"summary": "The valence offsets were compared with published measurements on 103 pairs, whatever face was measured, and the conduction offsets on 40, many of them derived from measured gaps. They were 0.91 and 0.93 eV off (root mean square). Half of the valence offsets were within 0.38 eV, but 19 missed by over 1 eV, and the worst by 3.9 eV. Sorted afterwards, those with a face that is said to be made neutral by a partly filled plane, or with a warning of a field, did no better than predicting no change, and those with a gap of over 6 eV were about 1.2 eV off. The work and the dipole are unchecked. About a fifth of the library was added after this comparison: most of its magnets, ordered alloys and semimetals, every crystal of over 24 atoms, and those with Pr, Nd or a noble gas.", "properties": {"valence offset": {"bar": "missed, with a mean error in a change of 0.92 eV, against a bar of 0.35 and 1.76 for predicting no change", "least_change_taken_as_resolved": "0.95 eV"}, "conduction offset": {"bar": "missed, with a mean error in a change of 0.70 eV, against a bar of 0.35 and 1.42 for predicting no change", "least_change_taken_as_resolved": "0.95 eV"}}}, "known_limit": "Our DFT code often warns that a k-mesh, which is shifted off Γ, lacks the crystal's symmetry. For 107 bulk crystals with that warning, the HSE06 gaps were within 0.1 eV of VASP's. Its effect on the slabs is untested.", "warnings": ["Nothing tests how far the two crystals would react in time, or whether this interface could be grown. Other faces, endings or oxygen contents can give very different values."], "caution": "Some of these results are doubtful; see the notes after them.", "substrate": {"formula": "CdTe", "space_group": "F-43m", "lattice_lengths_A": [6.527, 6.527, 6.527], "face": "(110)", "cells_in_the_ending": 1, "outer_planes_before_relaxing": "CdTe, CdTe at 2.3 Å", "on_the_relaxed_bare_face": "each element's outermost atom lies at a depth of 0.0 Å for Te and 0.8 Å for Cd", "hse06_gap_eV": 1.29, "r2scan_rvv10_gap_without_spin_orbit_coupling_eV": 1.17, "spin_orbit_coupling_included": true, "bare_ionisation_energy_eV": 5.45, "bare_electron_affinity_eV": 4.16}, "film": {"formula": "YF3", "space_group": "Pnma", "lattice_lengths_A": [6.37, 6.835, 4.34], "face": "(111)", "cells_in_the_ending": 1, "outer_planes_before_relaxing": "F, F₃ at 0.5 Å, YF₂ at 1.1 Å, Y at 1.4 Å (the cut goes through a plane of F₂, and leaves it partly filled, with F)", "on_the_relaxed_bare_face": "each element's outermost atom lies at a depth of 0.0 Å for F and 1.0 Å for Y", "note": "The lattice lengths are the unstrained crystal's, and the bare levels the strained film's.", "hse06_gap_eV": 10.31, "r2scan_rvv10_gap_without_spin_orbit_coupling_eV": 8.72, "spin_orbit_coupling_included": true, "bare_ionisation_energy_eV": 10.32, "bare_electron_affinity_eV": 0.01}, "fit": "1 cell of YF₃(111) on 2 of CdTe(110), with [10-1] along [1-1-2], in 60.2 Å² and 136 atoms; the film is strained by +3.8% and −2.5% in the plane and −0.2% along its normal", "values": {"valence_offset_eV": -5.59, "conduction_offset_eV": 3.43, "work_of_separation_J_per_m2": 0.54, "shortest_distance_across_A": 2.29, "interface_dipole_eV": -0.72, "alignment": "straddling (type I), with the lower conduction edge in CdTe and the higher valence edge in CdTe"}, "standard_errors": {}, "definitions": {"valence_offset_eV": "The film's valence edge less the substrate's.", "conduction_offset_eV": "The film's conduction edge less the substrate's.", "work_of_separation_J_per_m2": "The energy to part the interface into two relaxed slabs, with the film still strained.", "shortest_distance_across_A": "The shortest distance between an atom of the substrate and one of the film.", "interface_dipole_eV": "How far joining raises the film's levels against the substrate's, from where a common vacuum level puts them."}, "search": ["the learned potential PET-MAD, with D3's dispersion, relaxed 32 placings, and has a work of separation of 0.57 J/m² for this one", "CdTe ends, before relaxing and in one cell of its face, in CdTe, CdTe at 2.3 Å", "YF₃ ends, before relaxing and in one cell of its face, in F, F₃ at 0.5 Å, YF₂ at 1.1 Å, Y at 1.4 Å (the cut goes through a plane of F₂, and leaves it partly filled, with F)"], "other_endings": [], "bonding": "shortest distance across 2.29 Å (F–Cd, the film's atom first); contacts within 1.17 times their covalent radii and 0.7 Å of both atoms' shortest: F–Cd 1.7 per nm² at 2.29 Å, Y–Te 3.3 per nm² at 3.23–3.27 Å", "structure": {"cell_A": [[4.615, 6.527, 0.0], [-4.615, 6.527, 0.0], [0.0, 0.0, 56.0]], "symbols": "Cd Te Cd Te Cd Te Cd Te Cd Te Cd Te Cd Te Cd Te Cd Te Cd Te Cd Te Cd Te Cd Te Cd Te Cd Te Cd Te Cd Te Cd Te Cd Te Cd Te F F F F Y F F Y Y F F Y F F F F F F F F Y F F Y Y F F Y F F F F F F F F Y F F Y Y F F Y F F F F F F F F Y F F Y Y F F Y F F F F F F F F Y F F Y Y F F Y F F F F F F F F Y F F Y Y F F Y F F F F", "substrate_atoms": 40, "positions_from_the_learned_potential_A": [[2.3, 3.73, 8.11], [-0.0, 5.04, 7.31], [-0.0, 12.99, 9.73], [-2.31, 8.11, 9.86], [2.31, 3.26, 12.12], [0.0, 4.9, 12.12], [0.0, 6.53, 14.43], [-2.31, 8.16, 14.43], [2.31, 3.26, 16.73], [0.0, 4.9, 16.73], [0.0, 0.0, 19.04], [-2.31, 8.16, 19.04], [-2.31, 9.79, 21.35], [0.0, 4.9, 21.35], [0.0, 0.0, 23.66], [-2.31, 8.16, 23.66], [2.26, 3.31, 25.96], [-0.0, 4.95, 26.02], [0.23, 0.39, 27.63], [-2.11, 8.35, 28.38], [-2.31, 3.73, 8.11], [-0.0, 11.57, 7.31], [-0.0, 6.46, 9.73], [2.3, 8.11, 9.86], [2.31, 9.79, 12.12], [0.0, 11.42, 12.12], [-4.62, 6.53, 14.43], [2.31, 8.16, 14.43], [-2.31, 3.26, 16.73], [0.0, 11.42, 16.73], [0.0, 6.53, 19.04], [2.31, 8.16, 19.04], [-2.31, 3.26, 21.35], [0.0, 11.42, 21.35], [0.0, 6.53, 23.66], [2.31, 8.16, 23.66], [-2.24, 3.25, 25.98], [0.05, 11.34, 25.86], [0.09, 6.5, 28.42], [2.42, 8.13, 28.21], [1.92, 8.32, 48.69], [1.0, 3.13, 48.42], [-0.49, 10.01, 48.1], [-2.5, 4.49, 48.19], [-1.01, 3.03, 47.66], [-2.84, 7.13, 47.44], [3.74, 7.12, 47.66], [1.5, 6.8, 47.2], [0.41, 11.89, 47.04], [2.61, 4.96, 46.91], [-0.12, 5.11, 46.8], [-2.04, 9.15, 46.76], [-0.38, 7.62, 46.43], [2.19, 8.73, 46.11], [0.37, 2.43, 46.02], [-0.12, 10.13, 45.6], [-2.58, 4.98, 45.54], [1.41, 6.35, 45.03], [4.29, 6.29, 45.04], [-2.36, 7.63, 44.87], [-0.81, 6.08, 44.58], [2.01, 3.69, 44.44], [-0.85, 3.77, 44.3], [1.54, 9.74, 44.13], [0.5, 2.03, 43.79], [2.89, 7.98, 43.65], [-0.0, 8.08, 43.51], [2.82, 5.66, 43.39], [-0.19, 10.66, 43.07], [-2.29, 5.35, 42.97], [0.58, 5.42, 42.87], [0.04, 0.15, 42.44], [-2.47, 8.08, 42.32], [1.6, 9.34, 41.89], [-0.14, 2.88, 41.79], [2.38, 4.1, 41.69], [-0.63, 9.09, 41.39], [2.19, 6.67, 41.26], [-0.69, 6.78, 41.13], [-2.91, 6.24, 40.98], [0.63, 5.03, 40.61], [-1.59, 4.48, 40.46], [0.14, 11.12, 40.33], [2.96, 8.7, 40.2], [-0.04, 0.64, 39.9], [-2.14, 8.38, 39.8], [0.73, 8.45, 39.7], [0.19, 3.18, 39.27], [2.3, 4.59, 39.15], [-2.87, 5.85, 38.72], [0.01, 5.91, 38.62], [2.53, 7.13, 38.52], [-0.48, 12.12, 38.22], [2.34, 9.7, 38.09], [-0.54, 9.81, 37.96], [1.86, 2.74, 37.81], [0.78, 8.06, 37.44], [-1.44, 7.51, 37.29], [0.29, 1.1, 37.16], [-1.5, 5.21, 37.03], [0.11, 3.67, 36.73], [2.62, 4.88, 36.63], [0.89, 11.48, 36.54], [0.34, 6.21, 36.1], [2.45, 7.62, 35.98], [-2.71, 8.88, 35.55], [0.16, 8.95, 35.45], [-1.92, 3.65, 35.31], [-0.33, 2.09, 35.06], [-2.13, 6.21, 34.88], [4.22, 6.31, 34.75], [1.99, 5.74, 34.67], [0.96, 11.08, 34.26], [-1.27, 10.53, 34.14], [0.43, 4.1, 33.97], [-1.35, 8.22, 33.87], [0.26, 6.7, 33.57], [2.79, 8.01, 33.44], [1.0, 1.51, 33.32], [0.45, 9.29, 32.89], [-2.01, 4.14, 32.59], [2.11, 5.36, 32.44], [0.39, 12.05, 32.31], [-1.77, 6.72, 32.11], [-0.08, 5.16, 31.76], [-2.0, 9.25, 31.74], [-0.23, 2.87, 31.2], [2.08, 8.74, 31.41], [-3.57, 7.53, 31.12], [3.44, 7.02, 31.02], [0.65, 7.15, 30.98], [-1.1, 11.17, 30.86], [0.53, 9.85, 30.33], [-1.11, 5.28, 29.89], [1.54, 4.83, 30.01], [-4.13, 5.85, 29.71]], "relaxed_positions_A": [[2.3, 3.73, 8.11], [-0.0, 5.04, 7.31], [-0.0, 12.99, 9.73], [-2.31, 8.11, 9.86], [2.31, 3.26, 12.12], [0.0, 4.9, 12.12], [0.0, 6.53, 14.43], [-2.31, 8.16, 14.43], [2.31, 3.26, 16.73], [0.0, 4.9, 16.73], [0.0, 0.0, 19.04], [-2.31, 8.16, 19.04], [-2.31, 9.79, 21.35], [0.0, 4.9, 21.35], [0.0, 0.0, 23.66], [-2.31, 8.16, 23.66], [2.27, 3.29, 25.96], [-0.0, 4.93, 26.01], [0.21, 0.4, 27.62], [-2.12, 8.36, 28.39], [-2.31, 3.73, 8.11], [-0.0, 11.57, 7.31], [-0.0, 6.46, 9.73], [2.3, 8.11, 9.86], [2.31, 9.79, 12.12], [0.0, 11.42, 12.12], [-4.62, 6.53, 14.43], [2.31, 8.16, 14.43], [-2.31, 3.26, 16.73], [0.0, 11.42, 16.73], [0.0, 6.53, 19.04], [2.31, 8.16, 19.04], [-2.31, 3.26, 21.35], [0.0, 11.42, 21.35], [0.0, 6.53, 23.66], [2.31, 8.16, 23.66], [-2.24, 3.23, 25.98], [0.05, 11.34, 25.87], [0.07, 6.49, 28.39], [2.4, 8.15, 28.23], [1.9, 8.3, 48.69], [0.98, 3.11, 48.41], [-0.51, 9.99, 48.09], [-2.52, 4.47, 48.19], [-1.03, 3.01, 47.66], [-2.86, 7.12, 47.44], [3.72, 7.1, 47.66], [1.48, 6.78, 47.19], [0.39, 11.87, 47.04], [2.59, 4.95, 46.91], [-0.14, 5.09, 46.8], [-2.06, 9.13, 46.76], [-0.4, 7.6, 46.42], [2.17, 8.71, 46.11], [0.35, 2.41, 46.02], [-0.14, 10.11, 45.6], [-2.6, 4.96, 45.54], [1.39, 6.33, 45.03], [4.27, 6.28, 45.04], [-2.38, 7.61, 44.87], [-0.83, 6.06, 44.58], [1.99, 3.67, 44.43], [-0.87, 3.75, 44.3], [1.52, 9.72, 44.13], [0.48, 2.01, 43.79], [2.87, 7.97, 43.65], [-0.03, 8.07, 43.51], [2.8, 5.64, 43.39], [-0.21, 10.64, 43.07], [-2.31, 5.33, 42.96], [0.56, 5.4, 42.87], [0.02, 0.13, 42.43], [-2.49, 8.06, 42.32], [1.58, 9.32, 41.88], [-0.16, 2.86, 41.79], [2.36, 4.08, 41.69], [-0.65, 9.07, 41.39], [2.17, 6.65, 41.26], [-0.71, 6.76, 41.13], [-2.93, 6.22, 40.98], [0.61, 5.01, 40.61], [-1.61, 4.46, 40.46], [0.12, 11.1, 40.33], [2.94, 8.69, 40.2], [-0.06, 0.62, 39.9], [-2.16, 8.36, 39.8], [0.71, 8.43, 39.7], [0.17, 3.16, 39.27], [2.28, 4.57, 39.15], [-2.89, 5.83, 38.71], [-0.01, 5.9, 38.62], [2.51, 7.11, 38.52], [-0.5, 12.1, 38.22], [2.32, 9.68, 38.09], [-0.56, 9.79, 37.96], [1.84, 2.72, 37.81], [0.76, 8.04, 37.44], [-1.46, 7.5, 37.29], [0.27, 1.08, 37.16], [-1.52, 5.19, 37.03], [0.09, 3.65, 36.73], [2.6, 4.86, 36.63], [0.86, 11.46, 36.53], [0.32, 6.19, 36.1], [2.43, 7.6, 35.98], [-2.73, 8.86, 35.54], [0.14, 8.93, 35.45], [-1.95, 3.64, 35.32], [-0.34, 2.08, 35.05], [-2.15, 6.2, 34.89], [4.21, 6.3, 34.76], [1.98, 5.74, 34.65], [0.94, 11.07, 34.26], [-1.28, 10.53, 34.15], [0.42, 4.08, 33.99], [-1.36, 8.22, 33.85], [0.24, 6.69, 33.58], [2.77, 8.0, 33.45], [0.98, 1.49, 33.32], [0.45, 9.27, 32.92], [-2.02, 4.13, 32.61], [2.09, 5.34, 32.45], [0.37, 12.03, 32.31], [-1.79, 6.72, 32.13], [-0.09, 5.16, 31.76], [-2.01, 9.25, 31.77], [-0.24, 2.86, 31.23], [2.07, 8.75, 31.42], [-3.59, 7.52, 31.14], [3.43, 7.02, 31.06], [0.63, 7.16, 31.01], [-1.13, 11.18, 30.84], [0.51, 9.86, 30.38], [-1.14, 5.29, 29.92], [1.5, 4.83, 30.03], [-4.15, 5.86, 29.72]], "largest_force_eV_per_A": 0.052}, "notes_on_the_results": {"warnings": ["YF₃'s bare levels, and so the dipole, are those of its partly filled plane, and may be far from a real surface's. So may the line-up, where the crystals hardly bond.", "The crystals have begun to react or mix, and the values include that. These atoms have lost at least half of their shortest bonds to their own crystal, and are bonded to the other: 1 F of YF₃ (from Y to Cd)."]}, "run_times": ["structure search with the learned potential PET-MAD and D3 (136 atoms): 501 s on 16 vCPUs (AMD EPYC).", "r²SCAN+rVV10 potentials and edges of a bulk crystal in our DFT code, 2 runs (2 to 16 atoms): 4 to 5 s each on 16 vCPUs (AMD EPYC).", "HSE06 band edges of a bulk crystal in our DFT code, 2 runs (2 to 16 atoms): 9 s each on 16 vCPUs (AMD EPYC, Intel Xeon).", "r²SCAN+rVV10 relaxation of a slab in our DFT code, 3 runs (40 to 136 atoms): 22 to 567 s each on 16 vCPUs (AMD EPYC, Intel Xeon).", "r²SCAN+rVV10 single point of a slab in our DFT code, 3 runs (40 to 136 atoms): 42 to 262 s each on 16 vCPUs (AMD EPYC, Intel Xeon)."]}